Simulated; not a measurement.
{"series": "Adsorption of compounds of Ta on a free monolayer of MoS₂", "what_changes": "the ligands", "about": "These values are gathered from the members' own records, and the series may have further members that aren't given here. A pair of members is compared in the methods that have both. The methods disagree on it if two put it in opposite orders, each by more than any stated margin, and it's otherwise too close to tell if one is within that margin. Signs are counted likewise. A percentage is null where the mean size is within the margin. Agreement between methods doesn't show that they're right.", "quantities": [{"quantity": "adsorption energy, in eV", "methods_and_checks": ["Plane-wave PAW DFT, with one adsorbate in a periodic slab's cell. A learned potential proposed the poses, r²SCAN+rVV10 relaxed the best, and the other functionals took its lowest structure, which they relaxed again on metals and left as it was elsewhere, so another form may be lower in them. Each value is for the lowest structure found in which the adsorbate stays whole, counted from the clean slab and the free adsorbate, and is negative for binding. A member that reacted in every start, or in effect in its lowest structure, is missing. Reactions weren't searched for and no barrier was calculated, so a member with no remark on a lower product may be only metastable too. Members can also differ in their cell, as each one's coverage shows, and unlike surfaces in their slab's thickness and in how fully they're ended."], "members": [{"member": "TaF5", "note": "0.7 per nm²; Ta bonded to the surface's S at 2.96 Å; counted from the monomer, though its vapour can be largely dimers; its class is unchecked against measurements", "r²SCAN+rVV10": -0.53, "rev-vdW-DF2": -0.4, "RPBE-D3": -0.4, "HSE06-D3": -0.68, "ωB97M-V": -0.56}, {"member": "TaCl5", "note": "0.7 per nm²; no bond to the surface; its class is unchecked against measurements", "r²SCAN+rVV10": -0.45, "rev-vdW-DF2": -0.43, "RPBE-D3": -0.51, "HSE06-D3": -0.84, "ωB97M-V": -0.59}, {"member": "Ta(NMe2)5", "note": "0.7 per nm²; no bond to the surface; its class is unchecked against measurements", "r²SCAN+rVV10": -0.81, "rev-vdW-DF2": -0.77, "RPBE-D3": -0.89, "HSE06-D3": -1.14, "ωB97M-V": -0.97}, {"member": "Ta(NtBu)(NEt2)3", "note": "0.7 per nm²; no bond to the surface; its class is unchecked against measurements", "r²SCAN+rVV10": -1.03, "rev-vdW-DF2": -0.99, "RPBE-D3": -1.13, "HSE06-D3": -1.45, "ωB97M-V": -1.26}], "agreement": {"margin": 0.05, "all methods": {"on_each_member's_sign": {"agree": 4, "disagree": 0}, "on_each_pair's_order": {"agree": 5, "disagree": 1}}, "rev-vdW-DF2 against r²SCAN+rVV10": {"on_each_member's_sign": {"agree": 4, "disagree": 0}, "on_each_pair's_order": {"agree": 5, "disagree": 0, "too_close_to_tell": 1}, "mean_difference": 0.0575, "mean_absolute_difference_as_percent_of_the_mean_size": 8.2, "mean_absolute_difference_in_changes_between_members_as_percent_of_their_mean_size": 16.3}, "RPBE-D3 against r²SCAN+rVV10": {"on_each_member's_sign": {"agree": 4, "disagree": 0}, "on_each_pair's_order": {"agree": 5, "disagree": 1}, "mean_difference": -0.0275, "mean_absolute_difference_as_percent_of_the_mean_size": 13.1, "mean_absolute_difference_in_changes_between_members_as_percent_of_their_mean_size": 35.1}, "HSE06-D3 against r²SCAN+rVV10": {"on_each_member's_sign": {"agree": 4, "disagree": 0}, "on_each_pair's_order": {"agree": 5, "disagree": 1}, "mean_difference": -0.322, "mean_absolute_difference_as_percent_of_the_mean_size": 45.7, "mean_absolute_difference_in_changes_between_members_as_percent_of_their_mean_size": 43.1}, "ωB97M-V against r²SCAN+rVV10": {"on_each_member's_sign": {"agree": 4, "disagree": 0}, "on_each_pair's_order": {"agree": 5, "disagree": 0, "too_close_to_tell": 1}, "mean_difference": -0.14, "mean_absolute_difference_as_percent_of_the_mean_size": 19.9, "mean_absolute_difference_in_changes_between_members_as_percent_of_their_mean_size": 30.7}}}]}